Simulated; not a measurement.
{"series": "Selective deposition: WCl₅ [tungsten pentachloride] on a layer of SiMe₂(NMe₂)₂ [bis(dimethylamino)dimethylsilane] on each surface", "what_changes": "the surface", "about": "These values are gathered from the members' own records, and the series may have further members that aren't given here. A pair of members is compared in the methods that have both. The methods disagree on it if two put it in opposite orders, each by more than any stated margin, and it's otherwise too close to tell if one is within that margin. Signs are counted likewise. A percentage is null where the mean size is within the margin. Agreement between methods doesn't show that they're right.", "quantities": [{"quantity": "the whole precursor's adsorption energy on the full layer, in eV", "methods_and_checks": ["Plane-wave PAW DFT on slabs in the DFT code. Learned potentials proposed the structures, r²SCAN+rVV10 converged them, and any other method is a single point on those. Energies have no zero-point terms. Each member has the fastest of its searched reactions, by transition-state theory at 250 °C and 10 Pa, so the sort can change along the series. A product can fall back until its by-product leaves, or until a further step uses it up, which is assumed to take a second. An H atom that splits off an arriving molecule on a metal is assumed not to return. The layer is one packing in a small periodic cell, on an ideal slab, and a missing molecule repeats in every cell. A real layer has a range of gaps, and boundaries and dirt, and can spread aside to make room. A co-reactant can also change it, as by hydrolysing a silane's remaining ligands. So these numbers don't say whether a real film grows. No barrier in a layer has been checked against a measurement. Forty cases on layers were searched again, from another seed and with twice the effort. In r²SCAN+rVV10, 76 bound states moved by 0.06 eV on average (5% of the binding), and three were lower by 0.2 to 0.9 eV. 126 reactions' tops moved by 0.15 eV (13% of their mean distance from the gas's level): 12 were lower by 0.2 to 1.3 eV, and 14 higher by 0.2 to 1.0. So the fastest rate at 250 °C moved over a hundredfold on 17 of 75 faces. Both searches share their potentials and their rules for sites, and can miss the same path. These are calculated steps on ideal slabs, and no forecast of whether or where a film grows, even where the methods agree. A rule that we built on such steps called 22 of 50 published cases of selective deposition rightly (44%), where always saying “no selectivity” gets 25."], "members": [{"member": "amorphous SiO₂ with 4.1 OH per nm²", "r²SCAN+rVV10": -1.11, "rev-vdW-DF2": -0.95, "optB88-vdW": -1.13, "HSE06-D3(BJ)": -1.1}, {"member": "bare TiN(100)", "r²SCAN+rVV10": -3.38, "rev-vdW-DF2": -2.61, "optB88-vdW": -2.94}, {"member": "bare W(110)", "note": "It binds more strongly beyond a barrier to its entry. It's held by a transfer of charge, with no bond, and so this depends on its coverage.", "r²SCAN+rVV10": -1.48, "rev-vdW-DF2": -1.19, "optB88-vdW": -1.39}]}, {"quantity": "the energy of the fastest reaction's top on the full layer, from the reactants, in eV", "methods_and_checks": ["Plane-wave PAW DFT on slabs in the DFT code. Learned potentials proposed the structures, r²SCAN+rVV10 converged them, and any other method is a single point on those. Energies have no zero-point terms. Each member has the fastest of its searched reactions, by transition-state theory at 250 °C and 10 Pa, so the sort can change along the series. A product can fall back until its by-product leaves, or until a further step uses it up, which is assumed to take a second. An H atom that splits off an arriving molecule on a metal is assumed not to return. The layer is one packing in a small periodic cell, on an ideal slab, and a missing molecule repeats in every cell. A real layer has a range of gaps, and boundaries and dirt, and can spread aside to make room. A co-reactant can also change it, as by hydrolysing a silane's remaining ligands. So these numbers don't say whether a real film grows. No barrier in a layer has been checked against a measurement. Forty cases on layers were searched again, from another seed and with twice the effort. In r²SCAN+rVV10, 76 bound states moved by 0.06 eV on average (5% of the binding), and three were lower by 0.2 to 0.9 eV. 126 reactions' tops moved by 0.15 eV (13% of their mean distance from the gas's level): 12 were lower by 0.2 to 1.3 eV, and 14 higher by 0.2 to 1.0. So the fastest rate at 250 °C moved over a hundredfold on 17 of 75 faces. Both searches share their potentials and their rules for sites, and can miss the same path. These are calculated steps on ideal slabs, and no forecast of whether or where a film grows, even where the methods agree. A rule that we built on such steps called 22 of 50 published cases of selective deposition rightly (44%), where always saying “no selectivity” gets 25."], "members": [{"member": "amorphous SiO₂ with 4.1 OH per nm²", "note": "O–H* + WCl₅ → O–WCl₄* + HCl.", "r²SCAN+rVV10": 0.01, "rev-vdW-DF2": 0.23, "optB88-vdW": -0.09, "HSE06-D3(BJ)": 0.04}, {"member": "bare TiN(100)", "note": "[C₂H₆N]* + WCl₅ → Cl* + [C₂H₆N]WCl₄*, where the inhibitor's group is in square brackets. No top was located. Somewhere on its path other bonds changed too, or an inhibitor was pushed up."}, {"member": "bare W(110)", "note": "WCl₅ → WCl₅*, between the inhibitors. Its top is a constrained structure, and no saddle.", "r²SCAN+rVV10": -1.45, "rev-vdW-DF2": -0.85, "optB88-vdW": -1.03}]}, {"quantity": "the whole precursor's adsorption energy on the layer with one molecule missing, in eV", "methods_and_checks": ["Plane-wave PAW DFT on slabs in the DFT code. Learned potentials proposed the structures, r²SCAN+rVV10 converged them, and any other method is a single point on those. Energies have no zero-point terms. Each member has the fastest of its searched reactions, by transition-state theory at 250 °C and 10 Pa, so the sort can change along the series. A product can fall back until its by-product leaves, or until a further step uses it up, which is assumed to take a second. An H atom that splits off an arriving molecule on a metal is assumed not to return. The layer is one packing in a small periodic cell, on an ideal slab, and a missing molecule repeats in every cell. A real layer has a range of gaps, and boundaries and dirt, and can spread aside to make room. A co-reactant can also change it, as by hydrolysing a silane's remaining ligands. So these numbers don't say whether a real film grows. No barrier in a layer has been checked against a measurement. Forty cases on layers were searched again, from another seed and with twice the effort. In r²SCAN+rVV10, 76 bound states moved by 0.06 eV on average (5% of the binding), and three were lower by 0.2 to 0.9 eV. 126 reactions' tops moved by 0.15 eV (13% of their mean distance from the gas's level): 12 were lower by 0.2 to 1.3 eV, and 14 higher by 0.2 to 1.0. So the fastest rate at 250 °C moved over a hundredfold on 17 of 75 faces. Both searches share their potentials and their rules for sites, and can miss the same path. These are calculated steps on ideal slabs, and no forecast of whether or where a film grows, even where the methods agree. A rule that we built on such steps called 22 of 50 published cases of selective deposition rightly (44%), where always saying “no selectivity” gets 25."], "members": [{"member": "amorphous SiO₂ with 4.1 OH per nm²", "note": "The full layer's own pose binds less well without the missing molecule.", "r²SCAN+rVV10": -0.94, "rev-vdW-DF2": -0.8, "optB88-vdW": -0.97, "HSE06-D3(BJ)": -0.98}, {"member": "bare TiN(100)", "r²SCAN+rVV10": -6.09, "rev-vdW-DF2": -5.43, "optB88-vdW": -5.62}, {"member": "bare W(110)", "r²SCAN+rVV10": -6.37, "rev-vdW-DF2": -5.9, "optB88-vdW": -5.81}]}, {"quantity": "the energy of the fastest reaction's top on the layer with one molecule missing, from the reactants, in eV", "methods_and_checks": ["Plane-wave PAW DFT on slabs in the DFT code. Learned potentials proposed the structures, r²SCAN+rVV10 converged them, and any other method is a single point on those. Energies have no zero-point terms. Each member has the fastest of its searched reactions, by transition-state theory at 250 °C and 10 Pa, so the sort can change along the series. A product can fall back until its by-product leaves, or until a further step uses it up, which is assumed to take a second. An H atom that splits off an arriving molecule on a metal is assumed not to return. The layer is one packing in a small periodic cell, on an ideal slab, and a missing molecule repeats in every cell. A real layer has a range of gaps, and boundaries and dirt, and can spread aside to make room. A co-reactant can also change it, as by hydrolysing a silane's remaining ligands. So these numbers don't say whether a real film grows. No barrier in a layer has been checked against a measurement. Forty cases on layers were searched again, from another seed and with twice the effort. In r²SCAN+rVV10, 76 bound states moved by 0.06 eV on average (5% of the binding), and three were lower by 0.2 to 0.9 eV. 126 reactions' tops moved by 0.15 eV (13% of their mean distance from the gas's level): 12 were lower by 0.2 to 1.3 eV, and 14 higher by 0.2 to 1.0. So the fastest rate at 250 °C moved over a hundredfold on 17 of 75 faces. Both searches share their potentials and their rules for sites, and can miss the same path. These are calculated steps on ideal slabs, and no forecast of whether or where a film grows, even where the methods agree. A rule that we built on such steps called 22 of 50 published cases of selective deposition rightly (44%), where always saying “no selectivity” gets 25."], "members": [{"member": "amorphous SiO₂ with 4.1 OH per nm²", "note": "O–H* + WCl₅ → O–WCl₄* + HCl.", "r²SCAN+rVV10": 0.1, "rev-vdW-DF2": 0.24, "optB88-vdW": -0.08, "HSE06-D3(BJ)": 0.01}, {"member": "bare TiN(100)", "note": "WCl₅ → WCl₄* + Cl*.", "r²SCAN+rVV10": -5.16, "rev-vdW-DF2": -4.51, "optB88-vdW": -4.77}, {"member": "bare W(110)", "note": "WCl₅ → its products* (W–Cl parted). It's taken to have no barrier, which DFT didn't test."}]}]}